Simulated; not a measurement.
{"material": "P-1 Ca₂V₂O₇(001) on P6₃22 BaAl₂O₄(0001)", "family": "junctions of semiconductors and insulators", "design": {"substrate": "BaAl2O4", "film": "Ca2V2O7", "fit": 1}, "method": "One abrupt interface between two stoichiometric slabs in vacuum, at 0 K, with the film strained to the substrate. Indices are on the axes of each space group's standard setting. Each crystal was relaxed beforehand in r²SCAN+rVV10 in VASP. The learned potential PET-MAD ranked its faces and endings, and with D3 chose the arrangement, and but for magnetic metals and some other magnets set the film's thinning and inner displacements and each slab's far face, which DFT holds as they are. r²SCAN+rVV10 in our DFT code (PAW, 480 eV, dipole correction) relaxed up to 6 Å on each side of the interface, and the same atoms of each slab alone, for up to three pairs of endings. The values are those of the pair with the highest work of separation less the cost of its two cuts, which is the potential's less what the bare slabs gain in DFT. Band edges are those of the unstrained bulk crystals in HSE06, plus any spin–orbit shift from r²SCAN in VASP, lined up by the atoms' potentials in each slab's middle, and followed to the interface along any field there.", "check_against_measurements": {"summary": "The valence offsets were compared with published measurements on 103 pairs, whatever face was measured, and the conduction offsets on 40, many of them derived from measured gaps. They were 0.91 and 0.93 eV off (root mean square). Half of the valence offsets were within 0.38 eV, but 19 missed by over 1 eV, and the worst by 3.9 eV. Sorted afterwards, those with a face that is said to be made neutral by a partly filled plane, or with a warning of a field, did no better than predicting no change, and those with a gap of over 6 eV were about 1.2 eV off. The work and the dipole are unchecked. About a fifth of the library was added after this comparison: most of its magnets, ordered alloys and semimetals, every crystal of over 24 atoms, and those with Pr, Nd or a noble gas.", "properties": {"valence offset": {"bar": "missed, with a mean error in a change of 0.92 eV, against a bar of 0.35 and 1.76 for predicting no change", "least_change_taken_as_resolved": "0.95 eV"}, "conduction offset": {"bar": "missed, with a mean error in a change of 0.70 eV, against a bar of 0.35 and 1.42 for predicting no change", "least_change_taken_as_resolved": "0.95 eV"}}}, "warnings": ["Nothing tests how far the two crystals would react in time, or whether this interface could be grown. Other faces, endings or oxygen contents can give very different values."], "substrate": {"formula": "BaAl2O4", "space_group": "P6_322", "lattice_lengths_A": [5.183, 5.183, 8.867], "face": "(0001)", "cells_in_the_ending": 1, "outer_planes_before_relaxing": "Al, O₃ at 0.5 Å, Al at 1.0 Å, BaO at 2.7 Å", "on_the_relaxed_bare_face": "each element's outermost atom lies at a depth of 0.0 Å for Al, 0.2 Å for O and 2.4 Å for Ba", "hse06_gap_eV": 5.63, "r2scan_rvv10_gap_without_spin_orbit_coupling_eV": 4.43, "spin_orbit_coupling_included": true, "bare_ionisation_energy_eV": 7.17, "bare_electron_affinity_eV": 1.54}, "film": {"formula": "Ca2V2O7", "space_group": "P-1", "lattice_lengths_A": [6.649, 6.915, 6.995], "face": "(001)", "cells_in_the_ending": 1, "outer_planes_before_relaxing": "O, CaO₂ at 0.5 Å, CaVO at 1.1 Å, VO at 1.8 Å", "on_the_relaxed_bare_face": "each element's outermost atom lies at a depth of 0.0 Å for O, 0.9 Å for Ca and 1.2 Å for V", "note": "The lattice lengths are the unstrained crystal's, and the bare levels the strained film's.", "hse06_gap_eV": 4.51, "r2scan_rvv10_gap_without_spin_orbit_coupling_eV": 3.19, "spin_orbit_coupling_included": false, "bare_ionisation_energy_eV": 7.83, "bare_electron_affinity_eV": 3.32}, "fit": "2 cells of Ca₂V₂O₇(001) on 4 of BaAl₂O₄(0001), with [1-10] along [1-100], in 93.1 Å² and 272 atoms; the film is strained by +3.3% and −1.3% in the plane and −0.8% along its normal", "values": {"valence_offset_eV": -0.86, "conduction_offset_eV": -1.99, "work_of_separation_J_per_m2": 1.59, "shortest_distance_across_A": 1.81, "interface_dipole_eV": -0.21, "alignment": "staggered (type II), with the lower conduction edge in Ca₂V₂O₇ and the higher valence edge in BaAl₂O₄"}, "standard_errors": {}, "definitions": {"valence_offset_eV": "The film's valence edge less the substrate's.", "conduction_offset_eV": "The film's conduction edge less the substrate's.", "work_of_separation_J_per_m2": "The energy to part the interface into two relaxed slabs, with the film still strained.", "shortest_distance_across_A": "The shortest distance between an atom of the substrate and one of the film.", "interface_dipole_eV": "How far joining raises the film's levels against the substrate's, from where a common vacuum level puts them."}, "search": ["the learned potential PET-MAD, with D3's dispersion, relaxed 128 placings of 4 pairs of endings, and has a work of separation of 1.65 J/m² for this one", "BaAl₂O₄ ends, before relaxing and in one cell of its face, in Al, O₃ at 0.5 Å, Al at 1.0 Å, BaO at 2.7 Å", "Ca₂V₂O₇ ends, before relaxing and in one cell of its face, in O, CaO₂ at 0.5 Å, CaVO at 1.1 Å, VO at 1.8 Å"], "other_endings": ["in the same DFT with Ca₂V₂O₇ ending in O, O₂ at 1.3 Å, V at 1.8 Å, CaVO at 2.4 Å (the cut goes through a plane of VO₂, and leaves it partly filled, with O), which ranks 0.18 J/m² behind: valence offset −0.18 eV, conduction offset −1.31 eV, dipole +1.96 eV and work of separation 1.48 J/m², with a bare ionisation energy of 9.31 eV for Ca₂V₂O₇ and O–Al nearest across (its joined cell's furthest atom, of O, moved 2.52 Å; less sure, for a rearranged joined cell)", "in the same DFT with BaAl₂O₄ ending in BaO, Al at 1.7 Å, O₃ at 2.2 Å, Al at 2.7 Å, which ranks 0.66 J/m² behind: valence offset −0.69 eV, conduction offset −1.82 eV, dipole +1.11 eV and work of separation 0.92 J/m², with a bare ionisation energy of 6.02 eV for BaAl₂O₄ and Ca–O nearest across (its joined cell's furthest atom, of O, moved 0.57 Å)"], "bonding": "shortest distance across 1.81 Å (O–Al, the film's atom first); contacts within 1.17 times their covalent radii and 0.7 Å of both atoms' shortest: O–Al 4.3 per nm² at 1.81–1.87 Å, Ca–O 6.4 per nm² at 2.26–2.50 Å", "structure": {"cell_A": [[0.0, 8.978, 0.0], [-10.367, 0.0, 0.0], [0.0, 0.0, 53.76]], "symbols": "Ba O Al O O O Al Ba O Al O O O Al Ba O Al O O O Al Ba O Al O O O Al Ba O Al O O O Al Ba O Al O O O Al Ba O Al O O O Al Ba O Al O O O Al Ba O Al O O O Al Ba O Al O O O Al Ba O Al O O O Al Ba O Al O O O Al Ba O Al O O O Al Ba O Al O O O Al Ba O Al O O O Al Ba O Al O O O Al Ba O Al O O O Al Ba O Al O O O Al Ba O Al O O O Al Ba O Al O O O Al O O Ca O O Ca V V O O O O O O V V Ca O O Ca O O O O Ca O O Ca V V O O O O O O V V Ca O O Ca O O O O Ca O O Ca V V O O O O O O V V Ca O O Ca O O O O Ca O O Ca V V O O O O O O V V Ca O O Ca O O O O Ca O O Ca V V O O O O O O V V Ca O O Ca O O O O Ca O O Ca V V O O O O O O V V Ca O O Ca O O", "substrate_atoms": 140, "positions_from_the_learned_potential_A": [[-5.19, 8.98, 7.37], [-2.58, 1.5, 7.11], [-2.59, 1.5, 8.84], [-6.87, 2.91, 9.43], [-4.27, 1.58, 9.42], [-4.42, 4.5, 9.43], [-5.18, 2.99, 9.9], [-5.18, 0.0, 11.64], [-5.18, 2.99, 11.64], [-5.18, 2.99, 13.39], [-5.95, 4.49, 13.86], [-6.09, 1.58, 13.86], [-3.5, 2.91, 13.86], [-2.59, 1.5, 14.34], [-5.18, -0.0, 16.08], [-2.59, 1.5, 16.08], [-2.59, 1.5, 17.82], [-6.86, 2.91, 18.3], [-4.27, 1.58, 18.3], [-4.41, 4.49, 18.3], [-5.18, 2.99, 18.77], [-5.18, -0.0, 20.51], [-5.18, 2.99, 20.51], [-5.18, 2.99, 22.25], [-5.95, 4.49, 22.73], [-6.09, 1.58, 22.73], [-3.5, 2.91, 22.73], [-2.58, 1.47, 23.23], [-5.11, 0.09, 24.96], [-2.4, 1.06, 24.93], [-2.6, 1.66, 26.55], [-6.89, 3.2, 27.08], [-4.21, 2.32, 26.32], [-4.71, 4.77, 27.78], [-5.18, 3.12, 27.49], [-7.78, 4.49, 7.37], [-5.18, 5.98, 7.11], [-5.18, 5.99, 8.84], [-9.46, 7.4, 9.43], [-6.86, 6.07, 9.42], [-7.01, 0.01, 9.43], [-7.78, 7.48, 9.9], [-7.78, 4.49, 11.64], [-7.77, 7.48, 11.64], [-7.78, 7.48, 13.39], [-8.54, -0.0, 13.86], [-8.69, 6.07, 13.86], [-6.09, 7.4, 13.86], [-5.18, 5.99, 14.34], [-7.78, 4.49, 16.08], [-5.18, 5.99, 16.08], [-5.18, 5.99, 17.82], [-9.46, 7.4, 18.3], [-6.86, 6.07, 18.3], [-7.01, -0.0, 18.3], [-7.78, 7.48, 18.77], [-7.78, 4.49, 20.51], [-7.78, 7.48, 20.51], [-7.78, 7.48, 22.25], [-8.54, -0.0, 22.73], [-8.69, 6.07, 22.73], [-6.09, 7.4, 22.73], [-5.19, 5.98, 23.27], [-7.84, 4.54, 24.85], [-5.28, 5.89, 25.05], [-5.3, 6.12, 26.82], [-9.25, 7.63, 26.81], [-6.91, 6.36, 27.46], [-6.85, 0.26, 26.96], [-7.73, 7.9, 27.57], [-0.0, 8.98, 7.37], [-7.77, 1.5, 7.11], [-7.78, 1.5, 8.84], [-1.69, 2.91, 9.43], [-9.45, 1.58, 9.42], [-9.6, 4.5, 9.43], [-0.0, 2.99, 9.9], [-0.0, 0.0, 11.64], [-10.37, 2.99, 11.64], [-0.0, 2.99, 13.39], [-0.77, 4.49, 13.86], [-0.91, 1.58, 13.86], [-8.69, 2.91, 13.86], [-7.78, 1.5, 14.34], [0.0, 0.0, 16.08], [-7.78, 1.5, 16.08], [-7.78, 1.5, 17.82], [-1.68, 2.91, 18.3], [-9.46, 1.58, 18.3], [-9.6, 4.49, 18.3], [-0.0, 2.99, 18.77], [0.0, 0.0, 20.51], [-0.0, 2.99, 20.51], [-0.0, 2.99, 22.25], [-0.77, 4.49, 22.73], [-0.91, 1.58, 22.73], [-8.69, 2.91, 22.73], [-7.78, 1.51, 23.24], [-10.34, 0.01, 24.89], [-7.97, 1.69, 24.96], [-7.76, 1.72, 26.7], [-1.5, 2.98, 26.76], [-9.34, 1.73, 27.51], [-9.54, 4.58, 27.11], [-0.02, 3.13, 27.59], [-2.6, 4.49, 7.37], [-10.36, 5.98, 7.11], [-0.0, 5.99, 8.84], [-4.28, 7.4, 9.43], [-1.68, 6.07, 9.42], [-1.82, 0.01, 9.43], [-2.59, 7.48, 9.9], [-2.59, 4.49, 11.64], [-2.59, 7.48, 11.64], [-2.59, 7.48, 13.39], [-3.36, 8.98, 13.86], [-3.5, 6.07, 13.86], [-0.91, 7.4, 13.86], [-0.0, 5.99, 14.34], [-2.59, 4.49, 16.08], [-0.0, 5.99, 16.08], [-0.0, 5.99, 17.82], [-4.27, 7.4, 18.3], [-1.68, 6.07, 18.3], [-1.82, 8.98, 18.3], [-2.59, 7.48, 18.77], [-2.59, 4.49, 20.51], [-2.59, 7.48, 20.51], [-2.59, 7.48, 22.25], [-3.36, 8.98, 22.73], [-3.5, 6.07, 22.73], [-0.91, 7.4, 22.73], [-10.36, 5.98, 23.21], [-2.55, 4.68, 25.02], [-10.21, 5.9, 24.92], [-10.23, 6.17, 26.68], [-4.23, 7.46, 27.08], [-1.57, 6.55, 26.71], [-2.35, 0.37, 27.7], [-2.58, 7.6, 27.58], [-9.7, 2.88, 46.65], [-7.06, 2.09, 46.03], [-5.89, 0.09, 45.79], [-1.66, 0.64, 46.15], [-4.19, 1.64, 45.84], [-0.07, 8.12, 45.47], [-8.64, 2.45, 45.45], [-7.92, 5.7, 45.07], [-7.32, 7.48, 44.87], [-9.28, 1.06, 44.64], [-8.61, 3.94, 44.44], [-6.24, 0.45, 43.56], [-5.64, 3.25, 43.28], [-2.21, 1.26, 43.22], [-6.9, 7.48, 43.05], [-6.12, 1.81, 42.51], [-9.71, 0.66, 42.35], [-0.2, 2.78, 42.37], [-8.03, 8.05, 41.96], [-8.67, 4.16, 41.99], [-7.65, 2.05, 41.74], [-4.96, 1.44, 41.35], [-1.98, 0.8, 40.39], [-9.71, 0.17, 40.0], [-8.62, 7.08, 39.8], [-9.32, 3.11, 39.82], [-6.72, 8.48, 39.39], [-7.55, 1.62, 39.4], [-0.84, 0.44, 39.19], [-0.04, 3.68, 38.71], [-4.71, 0.98, 38.58], [-6.47, 3.5, 38.37], [-0.7, 1.82, 38.13], [-8.72, 7.39, 37.38], [-8.14, 1.22, 37.14], [-9.89, 3.75, 36.92], [-4.19, 1.05, 36.8], [-8.57, 8.77, 36.32], [-7.06, 3.1, 36.11], [-7.88, 5.22, 36.12], [-5.28, 1.63, 35.68], [-0.79, 2.14, 35.71], [-10.07, 0.06, 35.51], [-7.43, 8.42, 35.12], [-9.63, 3.29, 34.16], [-7.01, 2.62, 33.74], [-5.92, 0.55, 33.58], [-1.35, 1.14, 33.6], [-3.97, 1.92, 33.16], [-9.99, 8.55, 33.18], [-8.52, 2.9, 32.96], [-2.45, 1.67, 32.5], [-7.28, 7.89, 32.25], [-9.05, 1.5, 32.15], [-8.38, 4.3, 31.92], [-6.02, 0.88, 31.2], [-0.17, 8.1, 30.91], [-1.88, 1.72, 30.69], [-6.76, 7.86, 30.54], [-6.06, 2.35, 30.33], [-9.5, 1.1, 29.84], [-0.14, 3.26, 29.42], [-7.87, 8.42, 29.35], [-8.01, 4.74, 28.79], [-7.61, 2.62, 29.76], [-4.98, 2.11, 28.98], [-4.52, 7.37, 46.65], [-1.88, 6.58, 46.03], [-0.7, 4.58, 45.79], [-6.84, 5.13, 46.15], [-9.37, 6.13, 45.84], [-5.26, 3.63, 45.47], [-3.46, 6.94, 45.45], [-2.73, 1.21, 45.07], [-2.14, 2.99, 44.87], [-4.1, 5.55, 44.64], [-3.43, 8.43, 44.44], [-1.06, 4.94, 43.56], [-0.46, 7.74, 43.28], [-7.39, 5.75, 43.22], [-1.72, 2.99, 43.05], [-0.94, 6.3, 42.51], [-4.53, 5.15, 42.35], [-5.38, 7.27, 42.37], [-2.84, 3.56, 41.96], [-3.49, 8.65, 41.99], [-2.46, 6.54, 41.74], [-10.14, 5.93, 41.35], [-7.16, 5.29, 40.39], [-4.53, 4.66, 40.0], [-3.44, 2.59, 39.8], [-4.13, 7.59, 39.82], [-1.53, 3.99, 39.39], [-2.37, 6.11, 39.4], [-6.02, 4.93, 39.19], [-5.22, 8.17, 38.71], [-9.9, 5.47, 38.58], [-1.29, 7.99, 38.37], [-5.88, 6.31, 38.13], [-3.53, 2.9, 37.38], [-2.95, 5.71, 37.14], [-4.7, 8.24, 36.92], [-9.38, 5.54, 36.8], [-3.39, 4.28, 36.32], [-1.87, 7.59, 36.11], [-2.7, 0.73, 36.12], [-0.1, 6.11, 35.68], [-5.97, 6.62, 35.71], [-4.89, 4.55, 35.51], [-2.25, 3.93, 35.12], [-4.45, 7.78, 34.16], [-1.77, 7.17, 33.77], [-0.75, 5.06, 33.57], [-6.58, 5.6, 33.53], [-9.18, 6.4, 33.2], [-4.71, 4.09, 33.23], [-3.28, 7.43, 32.98], [-7.75, 5.99, 32.45], [-2.0, 3.45, 32.33], [-3.74, 6.0, 32.2], [-3.1, 8.8, 31.93], [-0.92, 5.31, 31.13], [-5.45, 3.75, 31.09], [-7.15, 6.12, 30.59], [-1.5, 3.55, 30.5], [-0.8, 6.75, 30.11], [-4.34, 5.58, 29.94], [-5.19, 7.73, 29.99], [-2.72, 4.02, 29.57], [-3.54, 0.38, 29.7], [-2.38, 7.14, 29.35], [-10.09, 6.32, 28.95]], "relaxed_positions_A": [[-5.19, 8.98, 7.37], [-2.58, 1.5, 7.11], [-2.59, 1.5, 8.84], [-6.87, 2.91, 9.43], [-4.27, 1.58, 9.42], [-4.42, 4.5, 9.43], [-5.18, 2.99, 9.9], [-5.18, 0.0, 11.64], [-5.18, 2.99, 11.64], [-5.18, 2.99, 13.39], [-5.95, 4.49, 13.86], [-6.09, 1.58, 13.86], [-3.5, 2.91, 13.86], [-2.59, 1.5, 14.34], [-5.18, 0.0, 16.08], [-2.59, 1.5, 16.08], [-2.59, 1.5, 17.82], [-6.86, 2.91, 18.3], [-4.27, 1.58, 18.3], [-4.41, 4.49, 18.3], [-5.18, 2.99, 18.77], [-5.18, 0.0, 20.51], [-5.18, 2.99, 20.51], [-5.18, 2.99, 22.25], [-5.95, 4.49, 22.73], [-6.09, 1.58, 22.73], [-3.5, 2.91, 22.73], [-2.58, 1.47, 23.23], [-5.12, 0.08, 24.92], [-2.4, 1.06, 24.93], [-2.61, 1.66, 26.55], [-6.91, 3.2, 27.08], [-4.22, 2.32, 26.32], [-4.76, 4.77, 27.8], [-5.2, 3.11, 27.48], [-7.78, 4.49, 7.37], [-5.18, 5.98, 7.11], [-5.18, 5.99, 8.84], [-9.46, 7.4, 9.43], [-6.86, 6.07, 9.42], [-7.01, 0.01, 9.43], [-7.78, 7.48, 9.9], [-7.78, 4.49, 11.64], [-7.77, 7.48, 11.64], [-7.78, 7.48, 13.39], [-8.54, 0.0, 13.86], [-8.69, 6.07, 13.86], [-6.09, 7.4, 13.86], [-5.18, 5.99, 14.34], [-7.78, 4.49, 16.08], [-5.18, 5.99, 16.08], [-5.18, 5.99, 17.82], [-9.46, 7.4, 18.3], [-6.86, 6.07, 18.3], [-7.01, 0.0, 18.3], [-7.78, 7.48, 18.77], [-7.78, 4.49, 20.51], [-7.78, 7.48, 20.51], [-7.78, 7.48, 22.25], [-8.54, 0.0, 22.73], [-8.69, 6.07, 22.73], [-6.09, 7.4, 22.73], [-5.19, 5.98, 23.27], [-7.83, 4.53, 24.81], [-5.27, 5.91, 25.06], [-5.3, 6.13, 26.82], [-9.28, 7.63, 26.83], [-6.92, 6.37, 27.47], [-6.87, 0.26, 26.96], [-7.75, 7.9, 27.57], [-0.0, 8.98, 7.37], [-7.77, 1.5, 7.11], [-7.78, 1.5, 8.84], [-1.69, 2.91, 9.43], [-9.45, 1.58, 9.42], [-9.6, 4.5, 9.43], [-0.0, 2.99, 9.9], [-0.0, 0.0, 11.64], [-10.37, 2.99, 11.64], [0.0, 2.99, 13.39], [-0.77, 4.49, 13.86], [-0.91, 1.58, 13.86], [-8.69, 2.91, 13.86], [-7.78, 1.5, 14.34], [0.0, 0.0, 16.08], [-7.78, 1.5, 16.08], [-7.78, 1.5, 17.82], [-1.68, 2.91, 18.3], [-9.46, 1.58, 18.3], [-9.6, 4.49, 18.3], [0.0, 2.99, 18.77], [0.0, 0.0, 20.51], [0.0, 2.99, 20.51], [0.0, 2.99, 22.25], [-0.77, 4.49, 22.73], [-0.91, 1.58, 22.73], [-8.69, 2.91, 22.73], [-7.78, 1.51, 23.23], [-10.33, 0.0, 24.84], [-7.99, 1.68, 24.96], [-7.78, 1.71, 26.69], [-1.52, 2.99, 26.78], [-9.34, 1.74, 27.53], [-9.56, 4.59, 27.13], [-0.04, 3.14, 27.6], [-2.6, 4.49, 7.37], [-10.36, 5.98, 7.11], [0.0, 5.99, 8.84], [-4.28, 7.4, 9.43], [-1.68, 6.07, 9.42], [-1.82, 0.01, 9.43], [-2.59, 7.48, 9.9], [-2.59, 4.49, 11.64], [-2.59, 7.48, 11.64], [-2.59, 7.48, 13.39], [-3.36, 8.98, 13.86], [-3.5, 6.07, 13.86], [-0.91, 7.4, 13.86], [0.0, 5.99, 14.34], [-2.59, 4.49, 16.08], [0.0, 5.99, 16.08], [0.0, 5.99, 17.82], [-4.27, 7.4, 18.3], [-1.68, 6.07, 18.3], [-1.82, 8.98, 18.3], [-2.59, 7.48, 18.77], [-2.59, 4.49, 20.51], [-2.59, 7.48, 20.51], [-2.59, 7.48, 22.25], [-3.36, 8.98, 22.73], [-3.5, 6.07, 22.73], [-0.91, 7.4, 22.73], [-10.36, 5.98, 23.2], [-2.54, 4.65, 24.95], [-10.21, 5.9, 24.91], [-10.24, 6.17, 26.65], [-4.25, 7.46, 27.16], [-1.58, 6.53, 26.71], [-2.36, 0.37, 27.72], [-2.58, 7.6, 27.58], [-9.72, 2.87, 46.66], [-7.08, 2.08, 46.04], [-5.91, 0.07, 45.8], [-1.68, 0.62, 46.16], [-4.21, 1.62, 45.85], [-0.09, 8.1, 45.49], [-8.66, 2.43, 45.46], [-7.94, 5.68, 45.08], [-7.34, 7.46, 44.88], [-9.3, 1.04, 44.66], [-8.63, 3.92, 44.46], [-6.26, 0.43, 43.58], [-5.66, 3.23, 43.3], [-2.23, 1.24, 43.24], [-6.92, 7.46, 43.06], [-6.14, 1.79, 42.52], [-9.73, 0.64, 42.36], [-0.22, 2.77, 42.39], [-8.05, 8.03, 41.98], [-8.69, 4.14, 42.01], [-7.67, 2.03, 41.75], [-4.98, 1.42, 41.36], [-2.0, 0.78, 40.41], [-9.73, 0.15, 40.01], [-8.64, 7.06, 39.81], [-9.34, 3.09, 39.84], [-6.74, 8.46, 39.41], [-7.57, 1.61, 39.41], [-0.86, 0.43, 39.2], [-0.06, 3.66, 38.72], [-4.73, 0.96, 38.59], [-6.49, 3.49, 38.38], [-0.72, 1.8, 38.14], [-8.74, 7.37, 37.4], [-8.16, 1.2, 37.15], [-9.91, 3.73, 36.94], [-4.21, 1.03, 36.81], [-8.59, 8.75, 36.33], [-7.08, 3.08, 36.12], [-7.9, 5.2, 36.13], [-5.3, 1.61, 35.7], [-0.81, 2.12, 35.72], [-10.09, 0.04, 35.52], [-7.45, 8.4, 35.13], [-9.65, 3.27, 34.17], [-7.03, 2.6, 33.78], [-5.92, 0.54, 33.56], [-1.37, 1.14, 33.61], [-4.01, 1.93, 33.17], [-10.04, 8.55, 33.18], [-8.53, 2.88, 32.98], [-2.48, 1.7, 32.51], [-7.28, 7.89, 32.27], [-9.07, 1.49, 32.16], [-8.39, 4.28, 31.95], [-6.02, 0.89, 31.22], [-0.18, 8.1, 30.94], [-1.95, 1.73, 30.72], [-6.79, 7.84, 30.56], [-6.07, 2.36, 30.34], [-9.5, 1.1, 29.83], [-0.16, 3.24, 29.45], [-7.87, 8.43, 29.36], [-7.98, 4.73, 28.74], [-7.62, 2.63, 29.78], [-5.0, 2.11, 28.98], [-4.54, 7.35, 46.66], [-1.9, 6.56, 46.04], [-0.72, 4.56, 45.8], [-6.86, 5.11, 46.16], [-9.39, 6.11, 45.85], [-5.28, 3.61, 45.49], [-3.48, 6.92, 45.46], [-2.75, 1.19, 45.08], [-2.16, 2.97, 44.88], [-4.12, 5.53, 44.66], [-3.45, 8.41, 44.46], [-1.08, 4.92, 43.58], [-0.48, 7.72, 43.3], [-7.41, 5.73, 43.24], [-1.74, 2.97, 43.06], [-0.96, 6.28, 42.52], [-4.55, 5.13, 42.36], [-5.4, 7.25, 42.39], [-2.86, 3.54, 41.98], [-3.51, 8.63, 42.01], [-2.48, 6.52, 41.75], [-10.16, 5.91, 41.36], [-7.18, 5.27, 40.41], [-4.55, 4.64, 40.01], [-3.46, 2.57, 39.81], [-4.15, 7.58, 39.84], [-1.55, 3.97, 39.41], [-2.39, 6.09, 39.41], [-6.04, 4.91, 39.2], [-5.24, 8.15, 38.72], [-9.92, 5.45, 38.59], [-1.31, 7.97, 38.38], [-5.9, 6.29, 38.14], [-3.55, 2.88, 37.4], [-2.97, 5.69, 37.15], [-4.72, 8.22, 36.94], [-9.4, 5.52, 36.81], [-3.41, 4.26, 36.33], [-1.89, 7.57, 36.12], [-2.72, 0.71, 36.13], [-0.12, 6.1, 35.7], [-5.99, 6.61, 35.72], [-4.91, 4.53, 35.52], [-2.27, 3.91, 35.13], [-4.47, 7.76, 34.17], [-1.78, 7.16, 33.79], [-0.75, 5.05, 33.57], [-6.59, 5.6, 33.54], [-9.2, 6.41, 33.21], [-4.73, 4.1, 33.22], [-3.29, 7.42, 33.0], [-7.77, 5.99, 32.46], [-2.03, 3.45, 32.36], [-3.75, 5.99, 32.2], [-3.12, 8.78, 31.94], [-0.93, 5.3, 31.16], [-5.45, 3.75, 31.1], [-7.22, 6.11, 30.61], [-1.52, 3.56, 30.51], [-0.79, 6.74, 30.13], [-4.34, 5.58, 29.92], [-5.22, 7.7, 30.03], [-2.71, 4.03, 29.57], [-3.58, 0.36, 29.69], [-2.36, 7.14, 29.36], [-10.06, 6.32, 29.01]], "largest_force_eV_per_A": 0.072}, "run_times": ["structure search with the learned potential PET-MAD and D3 (272 atoms): 1,492 s on 16 vCPUs (AMD EPYC).", "r²SCAN+rVV10 potentials and edges of a bulk crystal in our DFT code, 2 runs (14 to 22 atoms): 6 to 8 s each on 16 vCPUs (AMD EPYC).", "HSE06 band edges of a bulk crystal in our DFT code (14 atoms): 11 s on 16 vCPUs (AMD EPYC).", "HSE06 band edges of a bulk crystal in our DFT code (22 atoms): 12 s on 60 vCPUs (AMD EPYC).", "r²SCAN+rVV10 relaxation of a slab in our DFT code, 7 runs (132 to 272 atoms): 87 to 1,990 s each on 16 vCPUs (Intel Xeon).", "r²SCAN+rVV10 single point of a slab in our DFT code, 7 runs (132 to 272 atoms): 73 to 460 s each on 16 vCPUs (AMD EPYC, Intel Xeon)."]}